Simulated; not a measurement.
{"series": "added HX (1.6 per nm², or 1/3 for each (1×1) cell of the unreconstructed face), on hydroxylated rutile SnO₂(110), with 4.7 terminal OH and 4.7 bridging OH per nm²", "what_changes": "the halogen X", "about": "These values are gathered from the members' own records, and the series may have further members that aren't given here. A pair of members is compared in the methods that have both. The methods disagree on it if two put it in opposite orders, each by more than any stated margin, and it's otherwise too close to tell if one is within that margin. Signs are counted likewise. A percentage is null where the mean size is within the margin. Agreement between methods doesn't show that they're right.", "quantities": [{"quantity": "the mean energy of HX(g) → HX(surface, split or whole), in eV", "methods_and_checks": ["r²SCAN+rVV10, on the lowest structures that a search on learned potentials and DFT's relaxations found. A mean or a change counts from the starting surface. RPBE, rev-vdW-DF2 and HSE06 are single points on the r²SCAN+rVV10 structures and lattice, and of those only rev-vdW-DF2 has dispersion. The cell keeps the untreated lattice, so a modified layer can be strained. Energies have no zero-point, thermal or spin–orbit terms, and none is a barrier. These values haven't been checked against measurements."], "members": [{"member": "F", "note": "The added atoms lie on the surface, and break none of its back bonds. Still whole: 0 of the 2 HF. Formed, and still on the surface: 2 H₂O.", "r²SCAN+rVV10": -1.01, "RPBE": -0.67, "rev-vdW-DF2": -0.87, "HSE06": -0.89}, {"member": "Cl", "note": "The added atoms lie on the surface, and break none of its back bonds. Still whole: 0 of the 2 HCl. Formed, and still on the surface: 4 H₂O (2 bonded to an atom of the surface).", "r²SCAN+rVV10": -1.17, "RPBE": -0.7, "rev-vdW-DF2": -1.07, "HSE06": -1.0}], "agreement": {"margin": 0.03, "all methods": {"on_each_member's_sign": {"agree": 2, "disagree": 0}, "on_each_pair's_order": {"agree": 0, "disagree": 0, "too_close_to_tell": 1}}, "RPBE against r²SCAN+rVV10": {"on_each_member's_sign": {"agree": 2, "disagree": 0}, "on_each_pair's_order": {"agree": 0, "disagree": 0, "too_close_to_tell": 1}, "mean_difference": 0.405, "mean_absolute_difference_as_percent_of_the_mean_size": 37.2, "mean_absolute_difference_in_changes_between_members_as_percent_of_their_mean_size": 81.3}, "rev-vdW-DF2 against r²SCAN+rVV10": {"on_each_member's_sign": {"agree": 2, "disagree": 0}, "on_each_pair's_order": {"agree": 1, "disagree": 0}, "mean_difference": 0.12, "mean_absolute_difference_as_percent_of_the_mean_size": 11.0, "mean_absolute_difference_in_changes_between_members_as_percent_of_their_mean_size": 25.0}, "HSE06 against r²SCAN+rVV10": {"on_each_member's_sign": {"agree": 2, "disagree": 0}, "on_each_pair's_order": {"agree": 1, "disagree": 0}, "mean_difference": 0.145, "mean_absolute_difference_as_percent_of_the_mean_size": 13.3, "mean_absolute_difference_in_changes_between_members_as_percent_of_their_mean_size": 31.2}}}, {"quantity": "the rise of the vacuum level over the slab's inside, in eV", "methods_and_checks": ["r²SCAN+rVV10, on the lowest structures that a search on learned potentials and DFT's relaxations found. A mean or a change counts from the starting surface. RPBE, rev-vdW-DF2 and HSE06 are single points on the r²SCAN+rVV10 structures and lattice, and of those only rev-vdW-DF2 has dispersion. The cell keeps the untreated lattice, so a modified layer can be strained. Energies have no zero-point, thermal or spin–orbit terms, and none is a barrier. These values haven't been checked against measurements."], "members": [{"member": "F", "r²SCAN+rVV10": -0.08, "RPBE": -0.08, "rev-vdW-DF2": -0.08, "HSE06": -0.07}, {"member": "Cl", "r²SCAN+rVV10": 0.13, "RPBE": 0.13, "rev-vdW-DF2": 0.12, "HSE06": 0.13}], "agreement": {"margin": 0.03, "all methods": {"on_each_member's_sign": {"agree": 2, "disagree": 0}, "on_each_pair's_order": {"agree": 1, "disagree": 0}}, "RPBE against r²SCAN+rVV10": {"on_each_member's_sign": {"agree": 2, "disagree": 0}, "on_each_pair's_order": {"agree": 1, "disagree": 0}, "mean_difference": 0.0, "mean_absolute_difference_as_percent_of_the_mean_size": 0.0, "mean_absolute_difference_in_changes_between_members_as_percent_of_their_mean_size": 0.0}, "rev-vdW-DF2 against r²SCAN+rVV10": {"on_each_member's_sign": {"agree": 2, "disagree": 0}, "on_each_pair's_order": {"agree": 1, "disagree": 0}, "mean_difference": -0.005, "mean_absolute_difference_as_percent_of_the_mean_size": 4.8, "mean_absolute_difference_in_changes_between_members_as_percent_of_their_mean_size": 4.8}, "HSE06 against r²SCAN+rVV10": {"on_each_member's_sign": {"agree": 2, "disagree": 0}, "on_each_pair's_order": {"agree": 1, "disagree": 0}, "mean_difference": 0.005, "mean_absolute_difference_as_percent_of_the_mean_size": 4.8, "mean_absolute_difference_in_changes_between_members_as_percent_of_their_mean_size": 4.8}}}, {"quantity": "the energy to take off H₂O(g), in eV", "methods_and_checks": ["r²SCAN+rVV10. Each value is one local removal from the lowest structure that a search found, with ligands from within 5 Å. What stays behind was only relaxed, so a value is an upper bound, and can jump by several eV between members with the atom that was within reach and how well its hole heals. All the methods share those structures, so their agreement doesn't make such a jump a trend in etching. None has been checked against a measurement. RPBE, rev-vdW-DF2 and HSE06 are single points on the r²SCAN+rVV10 structures and lattice, and of those only rev-vdW-DF2 has dispersion. The cell keeps the untreated lattice, so a modified layer can be strained. Energies have no zero-point, thermal or spin–orbit terms, and none is a barrier."], "members": [{"member": "F", "note": "Bonds cut: none. It had 2 of its 2 ligands already.", "r²SCAN+rVV10": 0.82, "RPBE": 0.41, "rev-vdW-DF2": 0.73, "HSE06": 0.69}, {"member": "Cl", "note": "Bonds cut: none. It had 2 of its 2 ligands already.", "r²SCAN+rVV10": 0.96, "RPBE": 0.48, "rev-vdW-DF2": 0.89, "HSE06": 0.73}], "agreement": {"margin": 0.03, "all methods": {"on_each_member's_sign": {"agree": 2, "disagree": 0}, "on_each_pair's_order": {"agree": 1, "disagree": 0}}, "RPBE against r²SCAN+rVV10": {"on_each_member's_sign": {"agree": 2, "disagree": 0}, "on_each_pair's_order": {"agree": 1, "disagree": 0}, "mean_difference": -0.445, "mean_absolute_difference_as_percent_of_the_mean_size": 50.0, "mean_absolute_difference_in_changes_between_members_as_percent_of_their_mean_size": 50.0}, "rev-vdW-DF2 against r²SCAN+rVV10": {"on_each_member's_sign": {"agree": 2, "disagree": 0}, "on_each_pair's_order": {"agree": 1, "disagree": 0}, "mean_difference": -0.08, "mean_absolute_difference_as_percent_of_the_mean_size": 9.0, "mean_absolute_difference_in_changes_between_members_as_percent_of_their_mean_size": 14.3}, "HSE06 against r²SCAN+rVV10": {"on_each_member's_sign": {"agree": 2, "disagree": 0}, "on_each_pair's_order": {"agree": 1, "disagree": 0}, "mean_difference": -0.18, "mean_absolute_difference_as_percent_of_the_mean_size": 20.2, "mean_absolute_difference_in_changes_between_members_as_percent_of_their_mean_size": 71.4}}}]}